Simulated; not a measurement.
{"film": "amorphous In–Y oxide (In:Y = 5:1)", "defect": "an oxygen vacancy", "series": "Oxygen vacancies in amorphous In–Y oxide (In:Y = 5:1), from site to site", "method": "Plane-wave PAW DFT in our DFT code, at the one k-point (¼, ¼, ¼) and at the film's own fixed lattice. r²SCAN found the structures, with the middle of a smooth cutoff at 330 eV in the searches and then at 540 eV. HSE06, DD-PBE0 and HISS are single points at those structures, at 510 eV. DD-PBE0 has 1/ε∞ = 0.248 of exact exchange, by the film's calculated ε∞, and HISS is a double range-separated hybrid. An even number of electrons was relaxed without spin, and then tested for a lower magnetic state in r²SCAN, but in the hybrids only at saddles with a narrow gap. \"HSE06, relaxed\" is no single point, but has each structure converged again in HSE06. At each charge DFT relaxed starting structures about the site, and for a full shell that stayed there a learned potential proposed more. The lowest form at the site was taken, which needn't be the lowest in the cell. Where hops were searched, it then settled, step by step, into any lower minimum that it reaches with its electrons kept, either over less than 0.2 eV or, if that minimum is no hop away, by a way no higher than its lowest hop. Values are for the settled form unless they say otherwise. A vacancy lies at that O site of the perfect film which is left over when all O are matched to those by the least movement, so it can move while trapped electrons stay on some of the same metals. An ionised one often settles at another site, and its main level then includes that move. Annealing, which wasn't done, would let an ionised one find lower sites and the glass close up further about it, and so raise its levels. Where no other start held two electrons, some moved metals or an O by 1 to 3 Å to make room for them, and how fast such a form arises is unknown. A hop moves an O or H by over 1.5 Å to another site, or changes what an H is bonded to. It keeps any trapped electrons at every minimum and saddle on its way, and in r²SCAN has a barrier back of at least 0.15 eV. Its barrier is r²SCAN's highest saddle over the start, with no zero-point energy or correction for images. Where it has several, those within 0.1 eV of that one were tested too, and some lower ones, as where its prefactor is large. Its rate adds the waiting time over any of them that lengthens the wait by a quarter or more in some method. An untested one may still be the slowest. A rate is along that one way, and counts no time in any minimum but the start. A hop's end may fall further. A single hop may be undone, so these aren't the activation energies of diffusion. Climbing-image nudged elastic bands (NEBs) ran towards the likeliest neighbouring minima. A saddle was sought at each hump, and any that converged was relaxed down both sides, until saddles, or NEBs with no hump, joined the two ends, or a few rounds had run. The lowest hops found are given, with each sort of end in turn. Rates are from harmonic transition-state theory with quantum modes and no thermal expansion, times Skodje and Truhlar's tunnelling factor for a parabolic barrier. A prefactor is one saddle's rate divided by exp(−barrier/kT), so it includes the zero-point energy, which the barrier leaves out. Every method's rate has r²SCAN's prefactor, in which any other mode within 15 cm⁻¹ of zero counts as 15. The modes are the whole cell's, at the lower cutoff. Structures and charges are r²SCAN's. A metal counts as bonded to O and to H within 2.65 and 2.45 Å for In and 2.95 and 2.7 Å for Y. A bond to O is broken or made if it passes that by 0.15 Å on both sides. Coordinates are in Å from the O, the vacant site, the H or the middle of two H.", "film's_making": "The film is modelled by 6 cubic and periodic cells of 150 atoms, with no surface and no hydrogen of their own. They're fully oxidised (In at +3, Y at +3), so no cation dopes them, and they have no carriers. A learned potential cooled each from a melt, at 30 K/ps from 1,900 to 700 K, at no pressure. Its cations began mixed at random, and cells so small can't show whether they would separate. 2 more of this film's cells were dropped for beginning to crystallise. r²SCAN relaxed the cells to zero pressure, though a cube keeps a shear stress, mostly of 1 to 2 GPa, and aged them: it put a vacancy (neutral, and +2) or a proton at each O, or a hydride beside each metal atom, relaxed, undid that and relaxed again, and kept forms that were over 0.04 eV lower with no O–O or metal–metal bond. A wider search can still find lower ones. A sputtered or ALD film isn't made so, and its structure may differ.", "known_errors": "A random sample of defects was repeated, across some tens of amorphous oxides of In or Sn with various other cations. At the same structures, 55 r²SCAN barriers differed in VASP by 0.04 eV (root mean square; 5% of their mean). Against the RPA at the same structures, 227 barriers differed by 14% of their mean in r²SCAN, 8% in HSE06, 7% in DD-PBE0 and 18% in HISS (root mean squares). On average r²SCAN's were 7% lower, and HISS's 7% higher. The following tests are of the same methods in amorphous In–Ga–Zn oxides, and not in this film. At 34 sites r²SCAN's search was repeated with twice the effort and another seed. Of their 50 lowest barriers, 37 stayed within 0.05 eV. The rest moved by a median of 24%, and three several-fold, mostly as the defect began in another form. At the full cutoff and with opposite finite differences, 12 hops' r²SCAN prefactors moved by 0.08 of a decade (root mean square; 20%), but the harmonic approximation itself wasn't tested. Converged again in cells eight times as large, in r²SCAN at the lower cutoff, 61 barriers moved by 0.10 eV (root mean square; 12% of their mean), and most where the defect rearranges the film widely. Nine more had saddles whose filled level lay over r²SCAN's conduction edge or within 0.3 eV of it, and at least four of those ionised. Even with their electrons kept at the defect, the nine fell by 25% on average (17% in HSE06 at those structures), and two by over 75%. ", "lab_check": "Nothing that this method gives for defects in this film has been checked against measurements. Against six measured amorphous oxides with Sn or Mg, HSE06's gaps were on average 31% too narrow, and HISS's and DD-PBE0's 12 and 15% off (root mean squares). What follows is of the same method in oxides of In, Ga and Zn alone. We found no measured barrier or rate that is known to be this defect's, so these values are unchecked. Models of films' anneals and transistors' drift that were built on like calculations have missed their tests against measurements.", "cell": {"atoms": "In50 Y10 O90", "side_Å": 12.64, "film's_density_g/cm³": 6.63}, "site": "cell 2, site 68 (In2Y2), an O that was chosen at random, apart from its cell's others", "charges": [{"charge": "+2", "start": {"vacant_O_site_in_the_perfect_film": {"its_metals_(and_how_many_O_each_has)": "In at 2.23 Å (6 O), In at 2.29 Å (6 O), Y at 2.31 Å (6 O), Y at 2.40 Å (7 O)", "Bader_charge_e": -1.38, "electron's_potential_energy_over_the_mean_at_O_eV": 0.67}}, "search": "11 relaxations at neighbouring places, 32 NEBs and 25 saddles", "hops": [{"hop": "the vacancy moves", "saddles_on_the_way": 2, "film's_change": {"furthest_move": "O by 1.98 Å", "move_over_0.5_Å": "10 O and 1 Y", "bonds_broken": "6 In–O and 1 Y–O", "bonds_made": "10 In–O and 1 Y–O"}, "saddle": {"its_unstable_mode_moves_most": "O", "moving_O's_metals": "In at 2.07 Å (6 O), Y at 2.11 Å (6 O), Y at 2.39 Å (6 O)", "atoms_within_3.5_Å_of_the_moving_O_xyz": "O 0.00 0.00 0.00; In -0.59 -1.98 0.03; Y 1.47 0.94 -1.18; Y -1.28 0.66 1.91; O -2.51 -0.76 0.42; O -0.26 -1.58 2.14; O -0.33 2.56 1.45; In -2.51 -0.11 -1.57; O 0.10 2.42 -1.90; O 1.41 -0.75 -2.73; O -1.06 -2.26 -1.98; O 1.21 -3.15 -0.49; O 2.30 2.51 0.18; O 3.30 -0.55 -0.73", "imaginary_wavenumber_cm⁻¹": 84}, "end": {"metals_about_the_emptied_site": "In2Y2"}, "end_over_the_start_eV": {"r²SCAN": -0.01, "HSE06": -0.13, "DD-PBE0": -0.12, "HISS": -0.16, "HSE06, relaxed": -0.13}, "barrier_eV": {"r²SCAN": 0.43, "HSE06": 0.33, "DD-PBE0": 0.33, "HISS": 0.3, "HSE06, relaxed": 0.32}, "barrier's_range_across_methods": {"eV": 0.13, "percent_of_their_mean": 38}, "zero-point_change_eV": 0.02, "other_saddles_that_slow_it": [{"over_r²SCAN's_highest_eV": {"r²SCAN": -0.16, "HSE06": -0.05, "DD-PBE0": -0.06, "HISS": -0.01}, "imaginary_wavenumber_cm⁻¹": 48, "zero-point_change_eV": -0.01, "prefactor_THz": {"100 °C": 3.8, "250 °C": 3.8, "400 °C": 3.9}}], "rates": {"100 °C": {"prefactor_THz": 1.1, "log10_of_the_rate_per_second": {"r²SCAN": 6.2, "HSE06": 7.6, "DD-PBE0": 7.5, "HISS": 7.9, "HSE06, relaxed": 7.7}, "range_in_decades": 1.7}, "250 °C": {"prefactor_THz": 1.3, "log10_of_the_rate_per_second": {"r²SCAN": 7.9, "HSE06": 8.9, "DD-PBE0": 8.9, "HISS": 9.1, "HSE06, relaxed": 9.0}, "range_in_decades": 1.2}, "400 °C": {"prefactor_THz": 1.3, "log10_of_the_rate_per_second": {"r²SCAN": 8.9, "HSE06": 9.6, "DD-PBE0": 9.6, "HISS": 9.8, "HSE06, relaxed": 9.7}, "range_in_decades": 0.9}}, "notes": ["Its rates count the other saddle given too, while the barrier and the prefactor beside them are those of r²SCAN's highest alone. A height over it is from single points at both saddles, as the search left them, with spin tested only at a narrow gap. Relaxed HSE06 takes HSE06's."]}, {"hop": "the vacancy moves", "saddles_on_the_way": 1, "film's_change": {"furthest_move": "O by 2.67 Å", "move_over_0.5_Å": "6 O and 1 In", "bonds_broken": "5 In–O and 1 Y–O", "bonds_made": "9 In–O and 3 Y–O"}, "saddle": {"its_unstable_mode_moves_most": "O", "moving_O's_metals": "In at 2.15 Å (5 O), Y at 2.24 Å (5 O), In at 2.26 Å (5 O)", "atoms_within_3.5_Å_of_the_moving_O_xyz": "O 0.00 0.00 0.00; In 1.54 0.16 -1.48; Y -0.70 1.99 0.77; In -0.56 -2.05 -0.79; O -0.07 -0.80 -2.45; O -0.68 -2.27 1.35; O -0.75 0.44 2.62; In 0.65 -1.25 2.59; O -1.07 2.44 -1.41; O 2.56 -1.53 -0.81; O 2.86 1.33 -0.40; In -2.34 -0.92 2.08; Y -1.86 0.79 -2.79", "imaginary_wavenumber_cm⁻¹": 46}, "end": {"metals_about_the_emptied_site": "In4"}, "end_over_the_start_eV": {"r²SCAN": -1.02, "HSE06": -0.89, "DD-PBE0": -0.89, "HISS": -0.78, "HSE06, relaxed": -0.88}, "barrier_eV": {"r²SCAN": 0.79, "HSE06": 0.83, "DD-PBE0": 0.83, "HISS": 0.9, "HSE06, relaxed": 0.82}, "barrier's_range_across_methods": {"eV": 0.11, "percent_of_their_mean": 13}, "zero-point_change_eV": -0.02, "rates": {"100 °C": {"prefactor_THz": 37.0, "log10_of_the_rate_per_second": {"r²SCAN": 2.9, "HSE06": 2.4, "DD-PBE0": 2.4, "HISS": 1.4, "HSE06, relaxed": 2.5}, "range_in_decades": 1.5}, "250 °C": {"prefactor_THz": 36.0, "log10_of_the_rate_per_second": {"r²SCAN": 5.9, "HSE06": 5.6, "DD-PBE0": 5.6, "HISS": 4.9, "HSE06, relaxed": 5.7}, "range_in_decades": 1.1}, "400 °C": {"prefactor_THz": 36.0, "log10_of_the_rate_per_second": {"r²SCAN": 7.6, "HSE06": 7.4, "DD-PBE0": 7.4, "HISS": 6.8, "HSE06, relaxed": 7.4}, "range_in_decades": 0.8}}}, {"hop": "the vacancy moves", "saddles_on_the_way": 3, "film's_change": {"furthest_move": "O by 2.32 Å", "move_over_0.5_Å": "14 O, 2 In and 3 Y", "bonds_broken": "9 In–O and 2 Y–O", "bonds_made": "12 In–O and 4 Y–O"}, "saddle": {"its_unstable_mode_moves_most": "O", "moving_O's_metals": "Y at 2.22 Å (7 O), Y at 2.25 Å (6 O), Y at 2.33 Å (6 O)", "atoms_within_3.5_Å_of_the_moving_O_xyz": "O 0.00 0.00 0.00; Y -1.85 -1.04 0.66; Y 1.99 0.67 0.82; Y 0.60 -0.46 -2.20; O 1.80 1.30 -1.39; O -1.33 -1.44 -1.92; O -0.75 -0.90 2.64; O 0.85 2.12 2.14; O -0.60 -3.06 0.53; In 0.61 -2.37 2.08; In -1.15 2.48 1.89; Y -0.02 2.83 -1.84; O 2.20 -0.98 2.53", "imaginary_wavenumber_cm⁻¹": 71}, "end": {"metals_about_the_emptied_site": "InY2"}, "end_over_the_start_eV": {"r²SCAN": 0.82, "HSE06": 0.83, "DD-PBE0": 0.83, "HISS": 0.81}, "barrier_eV": {"r²SCAN": 1.02, "HSE06": 1.04, "DD-PBE0": 1.04, "HISS": 1.08, "HSE06, relaxed": 1.05}, "barrier's_range_across_methods": {"eV": 0.06, "percent_of_their_mean": 6}, "zero-point_change_eV": 0.01, "rates": {"100 °C": {"prefactor_THz": 0.57, "log10_of_the_rate_per_second": {"r²SCAN": -2.1, "HSE06": -2.3, "DD-PBE0": -2.3, "HISS": -2.9, "HSE06, relaxed": -2.5}, "range_in_decades": 0.8}, "250 °C": {"prefactor_THz": 0.59, "log10_of_the_rate_per_second": {"r²SCAN": 1.9, "HSE06": 1.7, "DD-PBE0": 1.7, "HISS": 1.3, "HSE06, relaxed": 1.6}, "range_in_decades": 0.6}, "400 °C": {"prefactor_THz": 0.6, "log10_of_the_rate_per_second": {"r²SCAN": 4.1, "HSE06": 4.0, "DD-PBE0": 4.0, "HISS": 3.7, "HSE06, relaxed": 3.9}, "range_in_decades": 0.4}}, "notes": ["At the end, relaxing in HSE06 led to another structure, with a move of 1.1 Å, so that has no value."]}]}], "note_on_the_runs": "A run of rough relaxations has up to four, with the time of all and the steps of the longest.", "run_times": ["rough r²SCAN relaxations of a search, in our DFT code, 3 runs (149 atoms): 491 to 628 s each on 4 vCPUs (AMD EPYC, Intel Xeon).", "rough r²SCAN bands, with their saddles and descents, in our DFT code, 32 runs (149 atoms): 133 to 3,199 s each on 4 vCPUs (AMD EPYC, Intel Xeon).", "r²SCAN saddle search and single point, in our DFT code, 3 runs (149 atoms): 210 to 898 s each on 8 vCPUs (AMD EPYC, Intel Xeon).", "single points in HSE06, DD-PBE0, HISS, with the search for lower states, in our DFT code, 6 runs (149 atoms): 609 to 1,696 s each on 16 vCPUs (AMD EPYC, Intel Xeon).", "HSE06 saddle search and single point, in our DFT code, 3 runs (149 atoms): 1,032 to 1,088 s each on 16 vCPUs (AMD EPYC, Intel Xeon).", "r²SCAN relaxation and single point, in our DFT code, 3 runs (149 atoms): 190 to 226 s each on 8 vCPUs (AMD EPYC).", "HSE06 relaxation and single point, in our DFT code, 3 runs (149 atoms): 349 to 725 s each on 16 vCPUs (AMD EPYC, Intel Xeon).", "the whole cell's rough r²SCAN force constants, by finite differences, in our DFT code, 5 runs (149 atoms): 140 to 186 s each on one H100.", "single points in r²SCAN, HSE06, DD-PBE0, HISS, with the search for lower states, in our DFT code, 2 runs (149 atoms): 48 to 77 s each on one H100."]}